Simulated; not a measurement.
{"series": "Reactions of B(CH3)3 in the gas: exchange at B–CH3", "what_changes": "the other molecule", "about": "These values are gathered from the members' own records, and the series may have further members that aren't given here. A pair of members is compared in the methods that have both. The methods disagree on it if two put it in opposite orders, each by more than any stated margin, and it's otherwise too close to tell if one is within that margin. Signs are counted likewise. A percentage is null where the mean size is within the margin. Agreement between methods doesn't show that they're right.", "quantities": [{"quantity": "the reaction's enthalpy at 298 K, in kJ/mol", "methods_and_checks": ["Single points in def2-TZVPD in PySCF, on ωB97X-D3(BJ) structures (or in a few cases ωB97X-V's) that the learned potential OrbMol-v2 proposed, with harmonic thermal terms. Each is one reaction of free molecules in the gas, which was listed by rule, and the pair may react faster in another way. Against measurements on small molecules, ωB97M-V missed three of our five marks. Its reaction enthalpies are off by 7 kJ/mol on average (8%) in 27 cases with no transition metal, which passed, and by 20 (24%) in 14 with one, which missed. Its 16 rates of abstraction are off threefold on average, which passed. Its 12 other rates are off twentyfold, and their changes between like cases by 106%, which missed. The worst are its only two of transition metals: Ti(NMe2)4 with NH3 is ten million times too slow, for no known reason, and Fe(CO)4 with H2, which changes spin, 20,000 times too fast. Its 20 activation energies are off by 7 kJ/mol (42%), which missed. In that order CCSD(T), which lacks that Ti case, is off by 6%, 16%, elevenfold, eightfold and 21%. Four more cases have no calculated rate. Nearly all the rates are of silanes and germanes, and none is of Mo, W, Ru, Rh or Ir, nor of an exchange between centres, a silylation, an addition to an oxo or a transfer of O."], "members": [{"member": "B(CH3)3 + AlCl3 → BCl(CH3)2 + Al(CH3)Cl2", "ωB97M-V": 40.1, "PW6B95-D3(BJ)": 39.2, "PBE0-D3(BJ)": 38.7, "r²SCAN-D4": 41.5}, {"member": "B(CH3)3 + AlH3 → BH(CH3)2 + AlH2(CH3)", "ωB97M-V": 7.9, "PW6B95-D3(BJ)": 6.2, "PBE0-D3(BJ)": 8.4, "r²SCAN-D4": 6.9}, {"member": "B(CH3)3 + BH3 → BH(CH3)2 + BH2CH3", "ωB97M-V": -3.8, "PW6B95-D3(BJ)": -6.6, "PBE0-D3(BJ)": -5.7, "r²SCAN-D4": -5.7}, {"member": "B(CH3)3 + CH3C(O)OH → B(CH3)2(OC(CH3)(O)) + CH4", "ωB97M-V": -110.7, "PW6B95-D3(BJ)": -114.1, "PBE0-D3(BJ)": -104.4, "r²SCAN-D4": -111.0}, {"member": "B(CH3)3 + CH3CH2OH → B(CH3)2(OCH2CH3) + CH4", "ωB97M-V": -143.2, "PW6B95-D3(BJ)": -147.0, "PBE0-D3(BJ)": -137.9, "r²SCAN-D4": -144.9}, {"member": "B(CH3)3 + CH3OH → B(CH3)2(OCH3) + CH4", "ωB97M-V": -143.2, "PW6B95-D3(BJ)": -147.0, "PBE0-D3(BJ)": -138.0, "r²SCAN-D4": -145.1}, {"member": "B(CH3)3 + CH3SH → B(CH3)2(SCH3) + CH4", "ωB97M-V": -87.2, "PW6B95-D3(BJ)": -94.1, "PBE0-D3(BJ)": -92.0, "r²SCAN-D4": -94.8}, {"member": "B(CH3)3 + GeH4 → BH(CH3)2 + GeH3CH3", "ωB97M-V": 25.5, "PW6B95-D3(BJ)": 23.8, "PBE0-D3(BJ)": 25.8, "r²SCAN-D4": 27.1}, {"member": "B(CH3)3 + HBr → BBr(CH3)2 + CH4", "ωB97M-V": -86.7, "PW6B95-D3(BJ)": -91.8, "PBE0-D3(BJ)": -88.9, "r²SCAN-D4": -91.5}, {"member": "B(CH3)3 + HCOOH → B(CH3)2(OCHO) + CH4", "ωB97M-V": -110.1, "PW6B95-D3(BJ)": -113.7, "PBE0-D3(BJ)": -104.0, "r²SCAN-D4": -110.3}, {"member": "B(CH3)3 + HCl → BCl(CH3)2 + CH4", "ωB97M-V": -97.1, "PW6B95-D3(BJ)": -102.1, "PBE0-D3(BJ)": -97.8, "r²SCAN-D4": -101.5}, {"member": "B(CH3)3 + HI → BI(CH3)2 + CH4", "ωB97M-V": -67.6, "PW6B95-D3(BJ)": -74.2, "PBE0-D3(BJ)": -72.9, "r²SCAN-D4": -74.0}, {"member": "B(CH3)3 + N2H4 → B(CH3)2(NHNH2) + CH4", "ωB97M-V": -137.0, "PW6B95-D3(BJ)": -141.3, "PBE0-D3(BJ)": -136.0, "r²SCAN-D4": -139.5}, {"member": "B(CH3)3 + PH3 → CH3B(CH3)PH2 + CH4", "ωB97M-V": -14.1, "PW6B95-D3(BJ)": -20.6, "PBE0-D3(BJ)": -22.5, "r²SCAN-D4": -23.0}, {"member": "B(CH3)3 + Si(CH3)3(N(CH3)2) → B(CH3)2(N(CH3)2) + Si(CH3)4", "ωB97M-V": -72.2, "PW6B95-D3(BJ)": -76.4, "PBE0-D3(BJ)": -74.9, "r²SCAN-D4": -72.9}, {"member": "B(CH3)3 + Si2H6 → BH(CH3)2 + CH3SiH2SiH3", "ωB97M-V": 13.1, "PW6B95-D3(BJ)": 12.1, "PBE0-D3(BJ)": 13.3, "r²SCAN-D4": 14.0}, {"member": "B(CH3)3 + Si2H6 → CH3B(CH3)SiH3 + SiH3CH3", "ωB97M-V": 28.4, "PW6B95-D3(BJ)": 31.4, "PBE0-D3(BJ)": 32.9, "r²SCAN-D4": 31.9}, {"member": "B(CH3)3 + SiCl(CH3)3 → BCl(CH3)2 + Si(CH3)4", "ωB97M-V": 17.0, "PW6B95-D3(BJ)": 15.9, "PBE0-D3(BJ)": 15.6, "r²SCAN-D4": 16.0}, {"member": "B(CH3)3 + SiH2Cl2 → BCl(CH3)2 + SiH2ClCH3", "ωB97M-V": -9.9, "PW6B95-D3(BJ)": -10.9, "PBE0-D3(BJ)": -11.6, "r²SCAN-D4": -11.0}, {"member": "B(CH3)3 + SiH3N(CH3)2 → B(CH3)2(N(CH3)2) + SiH3CH3", "ωB97M-V": -79.6, "PW6B95-D3(BJ)": -82.9, "PBE0-D3(BJ)": -81.4, "r²SCAN-D4": -80.0}, {"member": "B(CH3)3 + SiH4 → CH3B(CH3)SiH3 + CH4", "ωB97M-V": 30.1, "PW6B95-D3(BJ)": 23.7, "PBE0-D3(BJ)": 20.8, "r²SCAN-D4": 23.7}, {"member": "B(CH3)3 + Zn(C2H5)2 → B(CH2CH3)(CH3)2 + Zn(C2H5)(CH3)", "ωB97M-V": -13.6, "PW6B95-D3(BJ)": -12.2, "PBE0-D3(BJ)": -12.0, "r²SCAN-D4": -12.0}], "agreement": {"margin": 4.0, "all methods": {"on_each_member's_sign": {"agree": 21, "disagree": 0, "too_close_to_tell": 1}, "on_each_pair's_order": {"agree": 219, "disagree": 1, "too_close_to_tell": 11}}, "PW6B95-D3(BJ) against ωB97M-V": {"on_each_member's_sign": {"agree": 21, "disagree": 0, "too_close_to_tell": 1}, "on_each_pair's_order": {"agree": 221, "disagree": 0, "too_close_to_tell": 10}, "mean_difference": -3.12, "mean_absolute_difference_as_percent_of_the_mean_size": 5.8, "mean_absolute_difference_in_changes_between_members_as_percent_of_their_mean_size": 4.0}, "PBE0-D3(BJ) against ωB97M-V": {"on_each_member's_sign": {"agree": 21, "disagree": 0, "too_close_to_tell": 1}, "on_each_pair's_order": {"agree": 219, "disagree": 1, "too_close_to_tell": 11}, "mean_difference": -0.482, "mean_absolute_difference_as_percent_of_the_mean_size": 5.4, "mean_absolute_difference_in_changes_between_members_as_percent_of_their_mean_size": 6.7}, "r²SCAN-D4 against ωB97M-V": {"on_each_member's_sign": {"agree": 21, "disagree": 0, "too_close_to_tell": 1}, "on_each_pair's_order": {"agree": 221, "disagree": 0, "too_close_to_tell": 10}, "mean_difference": -1.92, "mean_absolute_difference_as_percent_of_the_mean_size": 4.5, "mean_absolute_difference_in_changes_between_members_as_percent_of_their_mean_size": 5.0}}}, {"quantity": "the enthalpy of the fastest path's highest saddle over the free reactants at 298 K, in kJ/mol", "methods_and_checks": ["Single points in def2-TZVPD in PySCF, on ωB97X-D3(BJ) structures (or in a few cases ωB97X-V's) that the learned potential OrbMol-v2 proposed, with harmonic thermal terms. Each is one reaction of free molecules in the gas, which was listed by rule, and the pair may react faster in another way. Against measurements on small molecules, ωB97M-V missed three of our five marks. Its reaction enthalpies are off by 7 kJ/mol on average (8%) in 27 cases with no transition metal, which passed, and by 20 (24%) in 14 with one, which missed. Its 16 rates of abstraction are off threefold on average, which passed. Its 12 other rates are off twentyfold, and their changes between like cases by 106%, which missed. The worst are its only two of transition metals: Ti(NMe2)4 with NH3 is ten million times too slow, for no known reason, and Fe(CO)4 with H2, which changes spin, 20,000 times too fast. Its 20 activation energies are off by 7 kJ/mol (42%), which missed. In that order CCSD(T), which lacks that Ti case, is off by 6%, 16%, elevenfold, eightfold and 21%. Four more cases have no calculated rate. Nearly all the rates are of silanes and germanes, and none is of Mo, W, Ru, Rh or Ir, nor of an exchange between centres, a silylation, an addition to an oxo or a transfer of O."], "members": [{"member": "B(CH3)3 + AlCl3 → BCl(CH3)2 + Al(CH3)Cl2", "ωB97M-V": 19.0, "PW6B95-D3(BJ)": 16.2, "PBE0-D3(BJ)": 12.6, "r²SCAN-D4": 15.4}, {"member": "B(CH3)3 + CH3C(O)OH → B(CH3)2(OC(CH3)(O)) + CH4", "ωB97M-V": 27.9, "PW6B95-D3(BJ)": 28.6, "PBE0-D3(BJ)": 16.3, "r²SCAN-D4": 10.8}, {"member": "B(CH3)3 + CH3CH2OH → B(CH3)2(OCH2CH3) + CH4", "ωB97M-V": 76.9, "PW6B95-D3(BJ)": 77.4, "PBE0-D3(BJ)": 67.7, "r²SCAN-D4": 62.7}, {"member": "B(CH3)3 + CH3OH → B(CH3)2(OCH3) + CH4", "ωB97M-V": 77.3, "PW6B95-D3(BJ)": 77.8, "PBE0-D3(BJ)": 68.2, "r²SCAN-D4": 62.9}, {"member": "B(CH3)3 + CH3SH → B(CH3)2(SCH3) + CH4", "ωB97M-V": 89.4, "PW6B95-D3(BJ)": 81.2, "PBE0-D3(BJ)": 65.2, "r²SCAN-D4": 65.5}, {"member": "B(CH3)3 + GeH4 → BH(CH3)2 + GeH3CH3", "ωB97M-V": 139.7, "PW6B95-D3(BJ)": 132.3, "PBE0-D3(BJ)": 125.2, "r²SCAN-D4": 132.6}, {"member": "B(CH3)3 + HBr → BBr(CH3)2 + CH4", "ωB97M-V": 69.9, "PW6B95-D3(BJ)": 62.6, "PBE0-D3(BJ)": 48.8, "r²SCAN-D4": 46.5}, {"member": "B(CH3)3 + HCOOH → B(CH3)2(OCHO) + CH4", "ωB97M-V": 34.5, "PW6B95-D3(BJ)": 34.9, "PBE0-D3(BJ)": 22.6, "r²SCAN-D4": 16.8}, {"member": "B(CH3)3 + HCl → BCl(CH3)2 + CH4", "ωB97M-V": 76.6, "PW6B95-D3(BJ)": 71.1, "PBE0-D3(BJ)": 57.9, "r²SCAN-D4": 54.4}, {"member": "B(CH3)3 + HI → BI(CH3)2 + CH4", "ωB97M-V": 71.7, "PW6B95-D3(BJ)": 61.3, "PBE0-D3(BJ)": 46.8, "r²SCAN-D4": 46.5}, {"member": "B(CH3)3 + N2H4 → B(CH3)2(NHNH2) + CH4", "ωB97M-V": 83.2, "PW6B95-D3(BJ)": 82.5, "PBE0-D3(BJ)": 68.2, "r²SCAN-D4": 67.8}, {"member": "B(CH3)3 + PH3 → CH3B(CH3)PH2 + CH4", "ωB97M-V": 118.7, "PW6B95-D3(BJ)": 108.1, "PBE0-D3(BJ)": 90.6, "r²SCAN-D4": 94.5}, {"member": "B(CH3)3 + Si(CH3)3(N(CH3)2) → B(CH3)2(N(CH3)2) + Si(CH3)4", "ωB97M-V": 134.2, "PW6B95-D3(BJ)": 131.5, "PBE0-D3(BJ)": 135.5, "r²SCAN-D4": 138.9}, {"member": "B(CH3)3 + Si2H6 → BH(CH3)2 + CH3SiH2SiH3", "ωB97M-V": 109.5, "PW6B95-D3(BJ)": 101.2, "PBE0-D3(BJ)": 93.2, "r²SCAN-D4": 102.2}, {"member": "B(CH3)3 + Si2H6 → CH3B(CH3)SiH3 + SiH3CH3", "ωB97M-V": 157.1, "PW6B95-D3(BJ)": 150.8, "PBE0-D3(BJ)": 147.9, "r²SCAN-D4": 156.6}, {"member": "B(CH3)3 + SiCl(CH3)3 → BCl(CH3)2 + Si(CH3)4", "ωB97M-V": 178.7, "PW6B95-D3(BJ)": 175.6, "PBE0-D3(BJ)": 171.8, "r²SCAN-D4": 177.9}, {"member": "B(CH3)3 + SiH2Cl2 → BCl(CH3)2 + SiH2ClCH3", "ωB97M-V": 162.6, "PW6B95-D3(BJ)": 152.0, "PBE0-D3(BJ)": 148.8, "r²SCAN-D4": 158.3}, {"member": "B(CH3)3 + SiH3N(CH3)2 → B(CH3)2(N(CH3)2) + SiH3CH3", "ωB97M-V": 80.9, "PW6B95-D3(BJ)": 80.5, "PBE0-D3(BJ)": 75.3, "r²SCAN-D4": 82.1}, {"member": "B(CH3)3 + SiH4 → CH3B(CH3)SiH3 + CH4", "ωB97M-V": 129.7, "PW6B95-D3(BJ)": 119.8, "PBE0-D3(BJ)": 102.3, "r²SCAN-D4": 108.4}, {"member": "B(CH3)3 + Zn(C2H5)2 → B(CH2CH3)(CH3)2 + Zn(C2H5)(CH3)", "ωB97M-V": 15.1, "PW6B95-D3(BJ)": 13.1, "PBE0-D3(BJ)": 10.9, "r²SCAN-D4": 8.9}], "agreement": {"margin": 4.0, "all methods": {"on_each_member's_sign": {"agree": 20, "disagree": 0}, "on_each_pair's_order": {"agree": 170, "disagree": 4, "too_close_to_tell": 16}}, "PW6B95-D3(BJ) against ωB97M-V": {"on_each_member's_sign": {"agree": 20, "disagree": 0}, "on_each_pair's_order": {"agree": 176, "disagree": 0, "too_close_to_tell": 14}, "mean_difference": -4.7, "mean_absolute_difference_as_percent_of_the_mean_size": 5.3, "mean_absolute_difference_in_changes_between_members_as_percent_of_their_mean_size": 8.8}, "PBE0-D3(BJ) against ωB97M-V": {"on_each_member's_sign": {"agree": 20, "disagree": 0}, "on_each_pair's_order": {"agree": 172, "disagree": 2, "too_close_to_tell": 16}, "mean_difference": -13.8, "mean_absolute_difference_as_percent_of_the_mean_size": 15.1, "mean_absolute_difference_in_changes_between_members_as_percent_of_their_mean_size": 17.1}, "r²SCAN-D4 against ωB97M-V": {"on_each_member's_sign": {"agree": 20, "disagree": 0}, "on_each_pair's_order": {"agree": 172, "disagree": 4, "too_close_to_tell": 14}, "mean_difference": -12.1, "mean_absolute_difference_as_percent_of_the_mean_size": 13.7, "mean_absolute_difference_in_changes_between_members_as_percent_of_their_mean_size": 20.4}}}]}